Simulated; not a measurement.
{"formula": "SrNb4O8", "space_group": "Cm", "property": "Bader charges", "method": {"name": "r²SCAN, with Bader's analysis of the density", "program": "our DFT code", "known_error": "In our tests on over 100 crystals, our DFT code's and VASP's mean charges of an element differed by 0.01 e in the median, and by about 0.3 e at most, in perchlorates, where our DFT code's match a calculation with all the electrons."}, "notes": ["Sites are numbered by element in the order of the structure's list, and are given only where an element's atoms differ by 0.05 e or more.", "A Bader charge is not an oxidation state: in a salt it's usually smaller, and in an alloy it also counts how the atoms share the space.", "Our own script averages the atoms' charges, and gives any maximum of the density on a bond between two like atoms of a non-metal or metalloid to those atoms.", "Electrons between the atoms, as in an electride, count as an atom's unless the density has a maximum there."], "structure": {"cell": {"a": 9.721, "b": 10.5, "c": 9.714, "beta": 95.38}, "sites": [["Sr", "2a", 0, 0, 0], ["Sr", "2a", 0.2527, 0, 0.2485], ["Sr", "2a", 0.5376, 0, 0.5321], ["Nb", "2a", 0.0282, 0, 0.5284], ["Nb", "2a", 0.2287, 0, 0.7264], ["Nb", "2a", 0.5317, 0, 0.0252], ["Nb", "2a", 0.7295, 0, 0.2256], ["Nb", "4b", 0.013, 0.215, 0.7413], ["Nb", "4b", 0.0177, 0.2835, 0.2427], ["Nb", "4b", 0.2419, 0.2841, 0.0078], ["Nb", "4b", 0.2478, 0.2156, 0.5165], ["O", "4b", 0.0829, 0.361, 0.8953], ["O", "4b", 0.0931, 0.134, 0.3926], ["O", "4b", 0.1294, 0.1776, 0.1267], ["O", "4b", 0.1373, 0.3148, 0.634], ["O", "4b", 0.1682, 0.1324, 0.8638], ["O", "4b", 0.1745, 0.3639, 0.3634], ["O", "4b", 0.3646, 0.3648, 0.1662], ["O", "4b", 0.3684, 0.1332, 0.6703], ["O", "4b", 0.3778, 0.3269, 0.8771], ["O", "4b", 0.3872, 0.1639, 0.3815], ["O", "4b", 0.3952, 0.1336, 0.0892], ["O", "4b", 0.3994, 0.3605, 0.5804]], "relaxed_in": "r²SCAN", "starting_structure": "a guess, made by putting other elements into another crystal's structure, and relaxing or resizing it with learned potentials"}, "values": {"mean_charges_e": {"Sr": 1.6, "Nb": 2.12, "O": -1.26}, "charges_of_unlike_sites_e": {"Sr1": 1.58, "Sr2": 1.59, "Sr3": 1.64, "Nb1": 1.59, "Nb2": 1.47, "Nb3": 1.59, "Nb4": 1.49, "Nb5": 2.44, "Nb6": 2.39, "Nb7": 2.42, "Nb8": 2.41, "O1": -1.22, "O2": -1.28, "O3": -1.28, "O4": -1.21, "O5": -1.28, "O6": -1.28, "O7": -1.28, "O8": -1.27, "O9": -1.23, "O10": -1.31, "O11": -1.28, "O12": -1.23}, "mean_basin_volumes_Å3": {"Sr": 15.3, "Nb": 12.1, "O": 12.6}}, "ground_state": {"method": "r²SCAN", "program": "our DFT code", "energy_above_hull_meV_per_atom": 23, "magnetic_order": "none"}, "run_times": {"this_property": ["Our DFT code, r²SCAN single point with Bader charges (39 atoms, 180 k-points): 1.8 min on 16 vCPUs (AMD EPYC)."]}}